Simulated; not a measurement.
{"formula": "Ra2BeSb2", "space_group": "Ibam", "property": "Bader charges", "method": {"name": "r²SCAN+rVV10, with Bader's analysis of the density", "program": "our DFT code", "known_error": "In our tests on over 100 crystals, our DFT code's and VASP's mean charges of an element differed by 0.01 e in the median, and by about 0.3 e at most, in perchlorates, where our DFT code's match a calculation with all the electrons."}, "notes": ["A Bader charge is not an oxidation state: in a salt it's usually smaller, and in an alloy it also counts how the atoms share the space.", "Our own script averages the atoms' charges, and gives any maximum of the density on a bond between two like atoms of a non-metal or metalloid to those atoms.", "The values leave out spin–orbit coupling.", "The remaining notes are on the crystal's structure and ground state.", "Nearly all the compounds of Ra from which the hull is built are copies of like elements' compounds, so a missing competing phase is likelier than usual.", "Without spin–orbit coupling, a narrow gap in r²SCAN+rVV10 of a compound of Sb, Te, Hg or Tl can be too wide as well as too narrow.", "With spin–orbit coupling a gap in r²SCAN+rVV10 is usually too narrow, so it needn't be nearer the real one than the gap without."], "structure": {"cell": {"a": 7.304, "b": 14.356, "c": 6.887}, "sites": [["Ra", "8j", 0.1975, 0.3617, 0], ["Be", "4a", 0, 0, 0.25], ["Sb", "8j", 0.1859, 0.1015, 0]], "relaxed_in": "r²SCAN+rVV10", "starting_structure": "a guess, made by putting other elements into another crystal's structure, with its cell estimated from like compounds, by learned potentials and a fit to DFT's volumes"}, "values": {"mean_charges_e": {"Ra": 1.31, "Be": 1.31, "Sb": -1.97}, "mean_basin_volumes_Å3": {"Ra": 35.4, "Be": 4.9, "Sb": 52.4}}, "ground_state": {"method": "r²SCAN+rVV10", "program": "our DFT code", "energy_above_hull_meV_per_atom": 36, "magnetic_order": "none"}, "run_times": {"this_property": ["Our DFT code, r²SCAN+rVV10 single point with Bader charges (10 atoms, 120 k-points): 53 s on 4 vCPUs (Intel Xeon)."]}}